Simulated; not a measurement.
{"material": "I4/mmm TiAl₃(001) on C222₁ BaNb₂O₆(021)", "family": "metals on semiconductors and insulators", "design": {"substrate": "BaNb2O6", "film": "TiAl3", "fit": 1}, "method": "One abrupt interface between two stoichiometric slabs in vacuum, at 0 K, with the film strained to the substrate. Indices are on the axes of each space group's standard setting. Each crystal was relaxed beforehand in r²SCAN+rVV10 in VASP. The learned potential PET-MAD ranked its faces and endings, and with D3 chose the arrangement, and but for magnetic metals and some other magnets set the film's thinning and inner displacements and each slab's far face, which DFT holds as they are. r²SCAN+rVV10 in our DFT code (PAW, 480 eV, dipole correction) relaxed up to 6 Å on each side of the interface, and the same atoms of each slab alone, for up to three pairs of endings. The values are those of the pair with the highest work of separation less the cost of its two cuts, which is the potential's less what the bare slabs gain in DFT. Band edges are those of the unstrained bulk crystals in HSE06, plus any spin–orbit shift from r²SCAN in VASP, lined up by the atoms' potentials in each slab's middle, and followed to the interface along any field there.", "check_against_measurements": {"summary": "The barriers were compared with published measurements on 249 pairs, whatever face was measured and with a pair's two barriers related by its measured gap, and were 0.45 eV off for electrons and 0.53 for holes (root mean square), with the largest misses on wide gaps. Their differences between two substrates under one metal beat predicting none, though for electrons only narrowly without the gaps of over 5 eV, but those between two metals on one substrate didn't: they were 0.44 eV off against 0.38, though 70% of those measured at 0.2 eV or more had the right sign. The works were compared with those of 62 pairs, mostly from liquid drops on ceramics or glass and then raised by 28% (the median by which the solid metals' calculated surface energies exceed their liquids' measured surface tensions), and were 0.76 J/m² too high on average, most of all on nitrides, SiC and diamond, and their differences were worse than predicting none (1.04 against 0.54 J/m²). The dipole is unchecked. Where two metals' barriers were calculated to differ by 0.65 eV or more, the measured difference was typically a third of that, so a ranking of metals is the calculation's, and may not hold in real contacts. The 25 electron barriers that were calculated at 0.6 eV or less, with 1.5 eV or more for holes, were 0.5 eV too low on average. About a fifth of the library was added after this comparison: most of its magnets, ordered alloys and semimetals, every crystal of over 24 atoms, and those with Pr, Nd or a noble gas. Eleven electron barriers with those metals, seven of them Cr's, were then 0.77 eV off, or 0.43 without Cr on BN, which was 2.2 eV too low. Three more were stopped unfinished.", "properties": {"electron barrier": {"bar": "missed, with an error in a change of substrate of 0.63 eV, against a bar of 0.40 and 1.31 for predicting no change", "least_change_taken_as_resolved": "0.65 eV"}, "hole barrier": {"bar": "missed, with an error in a change of substrate of 0.80 eV, against a bar of 0.40 and 1.71 for predicting no change", "least_change_taken_as_resolved": "0.8 eV"}}, "failed": {"a barrier's change between two metals on one substrate": "an error of 0.44 eV, against a bar of 0.40 and 0.38 for predicting no change", "work of separation": "an error in a change of 1.04 J/m², against a bar of 0.45 and 0.54 for predicting no change"}}, "known_limit": "Against measurements of liquid metals on crystals with a gap, this method's works of separation did worse than predicting no change. They are those of ideal, clean faces, and can be many times the measured ones, above all on diamond, SiC and nitrides.", "warnings": ["Only those faces of BaNb₂O₆ that have small cells were tried, so it may have one of lower energy.", "Nothing tests how far the two crystals would react in time, or whether this interface could be grown. Other faces, endings or oxygen contents can give very different values."], "caution": "Some of these results are doubtful; see the notes after them.", "substrate": {"formula": "BaNb2O6", "space_group": "C222_1", "lattice_lengths_A": [7.748, 12.237, 10.291], "face": "(021)", "cells_in_the_ending": 1, "outer_planes_before_relaxing": "BaO₃, Ba at 0.6 Å, Nb₂O₅ at 1.5 Å, Nb₂ at 1.9 Å (the cut goes through a plane of Ba₂O₆, and leaves it partly filled, with BaO₃)", "on_the_relaxed_bare_face": "each element's outermost atom lies at a depth of 0.0 Å for O, 0.5 Å for Ba and 1.6 Å for Nb", "hse06_gap_eV": 4.34, "r2scan_rvv10_gap_without_spin_orbit_coupling_eV": 3.36, "spin_orbit_coupling_included": true, "bare_ionisation_energy_eV": 7.12, "bare_electron_affinity_eV": 2.78}, "film": {"formula": "TiAl3", "space_group": "I4/mmm", "lattice_lengths_A": [3.816, 3.816, 8.548], "face": "(001)", "cells_in_the_ending": 1, "outer_planes_before_relaxing": "TiAl, Al₂ at 2.1 Å", "on_the_relaxed_bare_face": "each element's outermost atom lies at a depth of 0.0 Å for Al and 0.1 Å for Ti", "note": "The lattice lengths are the unstrained crystal's, and the bare levels the strained film's.", "bare_work_function_eV": 4.27}, "fit": "6 cells of TiAl₃(001) on 1 of BaNb₂O₆(021), with [010] along [100], in 92.8 Å² and 216 atoms; the film is strained by +4.6% and +1.5% in the plane and −1.3% along its normal", "values": {"electron_barrier_eV": 0.3, "hole_barrier_eV": 4.04, "work_of_separation_J_per_m2": 1.06, "shortest_distance_across_A": 1.87, "interface_dipole_eV": 1.19}, "standard_errors": {"electron_barrier_eV": 0.2, "hole_barrier_eV": 0.2, "interface_dipole_eV": 0.2}, "definitions": {"electron_barrier_eV": "The substrate's conduction edge less the Fermi level.", "hole_barrier_eV": "The Fermi level less the substrate's valence edge.", "work_of_separation_J_per_m2": "The energy to part the interface into two relaxed slabs, with the film still strained.", "shortest_distance_across_A": "The shortest distance between an atom of the substrate and one of the film.", "interface_dipole_eV": "How far joining raises the film's levels against the substrate's, from where a common vacuum level puts them.", "standard_errors": "Rough allowances for tied endings, a field in a slab, charge in r²SCAN's bands or a semimetal's gap on the k-mesh. They aren't statistical, and leave out the method's own error."}, "search": ["the learned potential PET-MAD, with D3's dispersion, relaxed 32 placings of 2 pairs of endings, and has a work of separation of 1.12 J/m² for this one", "BaNb₂O₆ ends, before relaxing and in one cell of its face, in BaO₃, Ba at 0.6 Å, Nb₂O₅ at 1.5 Å, Nb₂ at 1.9 Å (the cut goes through a plane of Ba₂O₆, and leaves it partly filled, with BaO₃)", "TiAl₃ ends, before relaxing and in one cell of its face, in TiAl, Al₂ at 2.1 Å"], "other_endings": ["in the same DFT with TiAl₃ ending in Al₂, TiAl at 2.1 Å, which ranks 0.29 J/m² behind: electron barrier 0.30 eV, hole barrier 4.04 eV, dipole +1.24 eV and work of separation 0.81 J/m², with a bare work function of 4.32 eV for TiAl₃ and Al–O nearest across (its joined cell's furthest atom, of O, moved 0.79 Å; less sure, for charge in r²SCAN's own bands)"], "bonding": "shortest distance across 1.87 Å (Ti–O, the film's atom first); contacts within 1.17 times their covalent radii and 0.7 Å of both atoms' shortest: Ti–O 3.2 per nm² at 1.87–1.88 Å, Al–Ba 3.2 per nm² at 3.16–3.90 Å, Ti–Ba 2.2 per nm² at 3.76–3.85 Å", "structure": {"cell_A": [[7.748, 0.0, 0.0], [-3.874, 11.973, 0.0], [0.0, 0.0, 48.0]], "symbols": "O Ba O O Ba O Nb O O Nb O O Nb Nb O O O O O O O O Nb Nb O O Nb O O Nb O Ba O O Ba O O Ba O O Ba O Nb O O Nb O O Nb Nb O O O O O O O O Nb Nb O O Nb O O Nb O Ba O O Ba O O Ba O O Ba O Nb O O Nb O O Nb Nb O O O O O O O O Nb Nb O O Nb O O Nb O Ba O O Ba O O Ba O O Ba O Nb O O Nb O O Nb Nb O O O O O O O O Nb Nb O O Nb O O Nb O Ba O O Ba O Al Al Ti Al Al Al Ti Al Al Al Ti Al Al Al Ti Al Al Al Ti Al Al Al Ti Al Al Al Ti Al Al Al Ti Al Al Al Ti Al Al Al Ti Al Al Al Ti Al Al Al Ti Al Al Al Ti Al Al Al Ti Al Al Al Ti Al Al Al Ti Al Al Al Ti Al Al Al Ti Al", "substrate_atoms": 144, "positions_from_the_learned_potential_A": [[5.54, 0.83, 7.05], [3.91, 8.93, 7.49], [2.1, 7.1, 7.36], [-2.1, 6.92, 7.26], [3.98, 2.82, 7.99], [-3.7, 11.83, 8.24], [1.88, 6.39, 8.97], [-1.73, 10.06, 8.79], [-0.01, 6.03, 9.0], [-1.94, 6.27, 8.9], [3.92, 6.63, 9.32], [1.82, 10.15, 8.65], [1.92, 0.05, 9.18], [6.02, 0.12, 8.6], [6.1, 1.84, 9.55], [1.6, 1.94, 9.47], [3.72, 0.36, 8.86], [2.3, 4.54, 9.37], [5.49, 4.42, 9.26], [3.92, 9.24, 10.22], [1.68, 7.6, 10.47], [-1.62, 7.48, 10.51], [-1.95, 9.36, 10.58], [1.86, 9.67, 10.59], [-2.11, 11.52, 10.94], [3.87, 2.82, 10.82], [6.01, 3.24, 10.84], [0.01, 3.8, 10.9], [2.16, 11.52, 10.81], [2.04, 3.26, 10.86], [0.01, 9.77, 10.99], [3.85, 6.77, 12.02], [6.07, 2.05, 12.41], [1.71, 2.06, 12.4], [3.93, 0.36, 12.48], [-2.39, 9.37, 12.46], [2.42, 9.41, 12.47], [0.0, 6.32, 12.48], [5.56, 4.56, 12.38], [2.2, 4.58, 12.42], [-0.0, 0.07, 12.98], [-0.0, 8.93, 13.86], [5.94, 3.41, 13.96], [2.19, 7.16, 13.97], [3.88, 2.87, 13.99], [2.09, 3.34, 13.99], [-0.01, 3.86, 13.99], [-2.19, 7.15, 14.0], [1.79, 9.16, 14.27], [-2.06, 9.17, 14.34], [-1.65, 11.09, 14.58], [1.65, 11.1, 14.58], [3.88, 9.41, 14.72], [6.25, 1.83, 15.06], [1.46, 1.83, 15.06], [0.01, 6.22, 15.4], [5.52, 4.54, 15.54], [2.23, 4.54, 15.54], [1.81, 6.47, 15.78], [-2.09, 6.48, 15.85], [1.68, 8.48, 16.12], [3.87, 11.77, 16.13], [2.09, 0.32, 16.13], [3.88, 0.79, 16.14], [-1.69, 8.47, 16.15], [5.94, 0.26, 16.16], [3.87, 6.7, 16.26], [0.0, 3.59, 17.14], [-1.68, 10.99, 17.61], [1.69, 10.97, 17.64], [3.87, 9.27, 17.66], [1.5, 6.25, 17.69], [-1.46, 6.25, 17.69], [3.87, 3.24, 17.72], [1.69, 1.54, 17.75], [6.06, 1.52, 17.77], [0.0, 8.92, 18.24], [3.87, 5.81, 19.12], [2.06, 0.28, 19.22], [6.06, 4.04, 19.23], [3.88, 11.72, 19.24], [5.96, 0.21, 19.25], [3.87, 0.73, 19.25], [1.68, 4.02, 19.26], [5.66, 6.03, 19.53], [1.81, 6.04, 19.6], [2.23, 7.97, 19.84], [-2.23, 7.97, 19.84], [0.01, 6.28, 19.98], [-1.5, 10.68, 20.32], [1.46, 10.68, 20.32], [3.88, 3.1, 20.66], [1.65, 1.41, 20.8], [6.1, 1.41, 20.8], [5.69, 3.34, 21.04], [1.79, 3.35, 21.11], [5.56, 5.36, 21.38], [-0.01, 8.65, 21.39], [2.09, 9.17, 21.39], [3.88, 9.63, 21.4], [2.19, 5.34, 21.41], [-1.81, 9.1, 21.42], [-0.0, 3.57, 21.52], [3.87, 0.46, 22.4], [2.17, 7.95, 22.98], [-2.17, 7.86, 23.0], [-0.0, 6.16, 22.82], [5.33, 3.14, 22.93], [2.43, 3.14, 22.96], [-0.01, 0.19, 22.74], [1.71, 10.47, 23.07], [-1.7, 10.39, 23.06], [3.88, 5.79, 23.38], [-0.02, 2.85, 24.31], [1.96, 9.28, 24.54], [2.03, 0.94, 24.42], [0.03, 8.65, 24.56], [-1.8, 9.1, 24.51], [3.86, 9.43, 24.63], [5.7, 0.96, 24.64], [1.76, 3.1, 24.75], [5.7, 2.89, 24.79], [6.08, 4.94, 25.08], [1.66, 5.03, 25.04], [3.86, 3.2, 25.15], [2.2, 7.83, 26.14], [-2.21, 7.74, 26.02], [0.11, 0.12, 26.7], [1.78, 10.58, 26.02], [-1.72, 10.48, 25.94], [2.03, 0.41, 26.19], [5.9, 0.46, 26.68], [1.67, 2.37, 26.55], [3.86, 5.68, 26.52], [-1.88, 5.98, 26.63], [0.0, 6.24, 26.87], [6.09, 2.42, 26.67], [1.93, 6.08, 26.67], [3.79, 0.61, 26.8], [3.94, 9.43, 27.35], [5.7, 5.23, 28.42], [2.05, 5.32, 28.45], [3.86, 3.2, 27.81], [5.78, 0.56, 28.59], [-1.93, 11.15, 40.95], [0.0, 1.18, 40.95], [1.94, 1.18, 38.97], [3.88, 11.16, 38.89], [0.01, 1.18, 36.85], [-1.93, 11.15, 36.83], [3.88, 11.15, 34.77], [1.94, 1.17, 34.76], [-1.92, 11.14, 32.67], [0.0, 1.15, 32.64], [1.95, 9.17, 30.63], [3.93, 11.12, 30.65], [1.94, 11.15, 40.95], [3.88, 1.18, 40.95], [5.82, 1.18, 38.97], [0.01, 11.16, 38.89], [3.88, 1.18, 36.85], [1.94, 11.15, 36.83], [0.01, 11.15, 34.78], [5.82, 1.17, 34.75], [1.94, 11.14, 32.63], [3.89, 1.08, 32.66], [-1.94, 9.17, 30.63], [-0.04, 11.12, 30.55], [1.94, 3.17, 40.95], [0.0, 5.17, 40.95], [1.94, 5.17, 38.97], [0.01, 3.17, 38.89], [0.01, 5.17, 36.85], [1.94, 3.17, 36.83], [0.0, 3.18, 34.74], [1.93, 5.18, 34.73], [1.85, 3.18, 32.66], [0.0, 5.22, 32.56], [5.83, 1.06, 30.39], [-0.02, 3.19, 30.61], [5.82, 3.17, 40.95], [3.88, 5.17, 40.95], [5.82, 5.17, 38.97], [3.88, 3.17, 38.89], [3.88, 5.17, 36.85], [5.82, 3.17, 36.83], [3.89, 3.18, 34.68], [5.83, 5.18, 34.74], [5.9, 3.18, 32.66], [3.88, 5.25, 32.62], [1.93, 1.17, 30.65], [3.88, 3.15, 30.98], [1.94, 7.16, 40.95], [0.0, 9.16, 40.95], [1.94, 9.16, 38.97], [0.01, 7.16, 38.89], [0.01, 9.16, 36.85], [1.94, 7.16, 36.83], [0.01, 7.16, 34.75], [1.94, 9.15, 34.75], [1.93, 7.18, 32.62], [0.01, 9.17, 32.64], [5.76, 5.22, 30.3], [0.0, 7.2, 30.54], [-1.93, 7.16, 40.95], [3.88, 9.16, 40.95], [-1.93, 9.16, 38.97], [3.88, 7.16, 38.89], [3.88, 9.16, 36.85], [-1.93, 7.16, 36.83], [3.88, 7.15, 34.75], [-1.93, 9.15, 34.75], [-1.92, 7.18, 32.62], [3.88, 9.16, 32.67], [1.99, 5.2, 30.33], [3.88, 7.25, 30.6]], "relaxed_positions_A": [[5.54, 0.83, 7.05], [3.91, 8.93, 7.49], [2.1, 7.1, 7.36], [-2.1, 6.92, 7.26], [3.98, 2.82, 7.99], [-3.7, 11.83, 8.24], [1.88, 6.39, 8.97], [-1.73, 10.06, 8.79], [-0.01, 6.03, 9.0], [-1.94, 6.27, 8.9], [3.92, 6.63, 9.32], [1.82, 10.15, 8.65], [1.92, 0.05, 9.18], [6.02, 0.12, 8.6], [6.1, 1.84, 9.55], [1.6, 1.94, 9.47], [3.72, 0.36, 8.86], [2.3, 4.54, 9.37], [5.49, 4.42, 9.26], [3.92, 9.24, 10.22], [1.68, 7.6, 10.47], [-1.62, 7.48, 10.51], [-1.95, 9.36, 10.58], [1.86, 9.67, 10.59], [-2.11, 11.52, 10.94], [3.87, 2.82, 10.82], [6.01, 3.24, 10.84], [0.01, 3.8, 10.9], [2.16, 11.52, 10.81], [2.04, 3.26, 10.86], [0.01, 9.77, 10.99], [3.85, 6.77, 12.02], [6.07, 2.05, 12.41], [1.71, 2.06, 12.4], [3.93, 0.36, 12.48], [-2.39, 9.37, 12.46], [2.42, 9.41, 12.47], [0.0, 6.32, 12.48], [5.56, 4.56, 12.38], [2.2, 4.58, 12.42], [0.0, 0.07, 12.98], [-0.0, 8.93, 13.86], [5.94, 3.41, 13.96], [2.19, 7.16, 13.97], [3.88, 2.87, 13.99], [2.09, 3.34, 13.99], [-0.01, 3.86, 13.99], [-2.19, 7.15, 14.0], [1.79, 9.16, 14.27], [-2.06, 9.17, 14.34], [-1.65, 11.09, 14.58], [1.65, 11.1, 14.58], [3.88, 9.41, 14.72], [6.25, 1.83, 15.06], [1.46, 1.83, 15.06], [0.01, 6.22, 15.4], [5.52, 4.54, 15.54], [2.23, 4.54, 15.54], [1.81, 6.47, 15.78], [-2.09, 6.48, 15.85], [1.68, 8.48, 16.12], [3.87, 11.77, 16.13], [2.09, 0.32, 16.13], [3.88, 0.79, 16.14], [-1.69, 8.47, 16.15], [5.94, 0.26, 16.16], [3.87, 6.7, 16.26], [0.0, 3.59, 17.14], [-1.68, 10.99, 17.61], [1.69, 10.97, 17.64], [3.87, 9.27, 17.66], [1.5, 6.25, 17.69], [-1.46, 6.25, 17.69], [3.87, 3.24, 17.72], [1.69, 1.54, 17.75], [6.06, 1.52, 17.77], [0.0, 8.92, 18.24], [3.87, 5.81, 19.12], [2.06, 0.28, 19.22], [6.06, 4.04, 19.23], [3.88, 11.72, 19.24], [5.96, 0.21, 19.25], [3.87, 0.73, 19.25], [1.68, 4.02, 19.26], [5.66, 6.03, 19.53], [1.81, 6.04, 19.6], [2.23, 7.97, 19.84], [-2.23, 7.97, 19.84], [0.01, 6.28, 19.98], [-1.5, 10.68, 20.32], [1.46, 10.68, 20.32], [3.88, 3.1, 20.66], [1.65, 1.41, 20.8], [6.1, 1.41, 20.8], [5.69, 3.34, 21.04], [1.79, 3.35, 21.11], [5.56, 5.36, 21.38], [-0.01, 8.65, 21.39], [2.09, 9.17, 21.39], [3.88, 9.63, 21.4], [2.19, 5.34, 21.41], [-1.81, 9.1, 21.42], [-0.0, 3.57, 21.52], [3.87, 0.46, 22.4], [2.18, 7.93, 22.93], [-2.17, 7.85, 22.94], [0.0, 6.18, 22.88], [5.35, 3.2, 22.91], [2.42, 3.13, 22.93], [-0.01, 0.12, 22.85], [1.7, 10.45, 23.02], [-1.69, 10.39, 23.02], [3.88, 5.77, 23.46], [-0.01, 2.85, 24.3], [1.9, 9.26, 24.55], [2.06, 0.93, 24.45], [0.02, 8.65, 24.52], [-1.87, 9.12, 24.51], [3.88, 9.48, 24.56], [5.7, 0.96, 24.58], [1.79, 3.05, 24.78], [5.75, 2.87, 24.79], [6.08, 4.95, 25.1], [1.66, 5.01, 25.06], [3.87, 3.2, 25.12], [2.25, 7.81, 26.02], [-2.25, 7.74, 25.96], [0.11, 0.09, 26.68], [1.78, 10.55, 25.99], [-1.68, 10.47, 25.92], [2.03, 0.39, 26.24], [5.89, 0.45, 26.68], [1.68, 2.37, 26.56], [3.86, 5.71, 26.55], [-1.89, 5.99, 26.65], [0.0, 6.32, 26.84], [6.1, 2.42, 26.65], [1.9, 6.08, 26.68], [3.81, 0.6, 26.82], [3.93, 9.44, 27.36], [5.74, 5.15, 28.39], [2.0, 5.21, 28.4], [3.86, 3.21, 27.77], [5.84, 0.49, 28.56], [-1.94, 11.15, 40.94], [-0.01, 1.17, 40.94], [1.93, 1.17, 38.96], [3.87, 11.15, 38.88], [-0.01, 1.17, 36.84], [-1.94, 11.15, 36.82], [3.86, 11.15, 34.76], [1.93, 1.17, 34.75], [-1.94, 11.14, 32.66], [-0.01, 1.13, 32.63], [1.93, 9.18, 30.63], [3.92, 11.11, 30.65], [1.93, 11.15, 40.94], [3.86, 1.17, 40.94], [5.8, 1.17, 38.96], [-0.01, 11.15, 38.88], [3.87, 1.17, 36.84], [1.93, 11.15, 36.82], [-0.0, 11.15, 34.76], [5.81, 1.17, 34.73], [1.92, 11.11, 32.65], [3.87, 1.1, 32.66], [-1.95, 9.17, 30.61], [-0.08, 11.12, 30.52], [1.93, 3.17, 40.94], [-0.01, 5.16, 40.94], [1.93, 5.16, 38.96], [-0.01, 3.17, 38.88], [-0.01, 5.16, 36.84], [1.93, 3.16, 36.82], [-0.02, 3.18, 34.72], [1.93, 5.16, 34.71], [1.87, 3.14, 32.66], [-0.01, 5.2, 32.58], [5.8, 1.02, 30.36], [-0.01, 3.13, 30.61], [5.81, 3.17, 40.94], [3.86, 5.16, 40.94], [5.8, 5.16, 38.96], [3.87, 3.17, 38.88], [3.87, 5.16, 36.84], [5.81, 3.16, 36.82], [3.88, 3.18, 34.7], [5.81, 5.17, 34.72], [5.86, 3.17, 32.65], [3.87, 5.23, 32.61], [1.94, 1.16, 30.62], [3.87, 3.13, 30.93], [1.93, 7.16, 40.94], [-0.01, 9.15, 40.94], [1.93, 9.15, 38.96], [-0.01, 7.16, 38.88], [-0.01, 9.15, 36.84], [1.93, 7.16, 36.82], [-0.01, 7.14, 34.73], [1.93, 9.14, 34.74], [1.92, 7.19, 32.62], [-0.01, 9.16, 32.66], [5.82, 5.26, 30.26], [-0.0, 7.25, 30.56], [-1.94, 7.16, 40.94], [3.86, 9.15, 40.94], [-1.94, 9.15, 38.96], [3.87, 7.16, 38.88], [3.87, 9.15, 36.84], [-1.94, 7.16, 36.82], [3.87, 7.14, 34.73], [-1.94, 9.15, 34.73], [-1.94, 7.19, 32.62], [3.86, 9.15, 32.67], [1.91, 5.21, 30.27], [3.86, 7.25, 30.58]], "largest_force_eV_per_A": 0.057}, "notes_on_the_results": {"warnings": ["BaNb₂O₆'s bare levels, and so the dipole, are those of its partly filled plane, and may be far from a real surface's. So may the line-up, where the crystals hardly bond.", "The Fermi level has reached r²SCAN's own conduction band, whose carriers hold it back, so the barriers are less sure. The edges are read just behind the relaxed atoms."]}, "run_times": ["structure search with the learned potential PET-MAD and D3 (216 atoms): 579 s on 16 vCPUs (AMD EPYC).", "r²SCAN+rVV10 potentials and edges of a bulk crystal in our DFT code (36 atoms): 14 s on 16 vCPUs (AMD EPYC).", "HSE06 band edges of a bulk crystal in our DFT code (36 atoms): 18 s on 60 vCPUs (AMD EPYC).", "r²SCAN+rVV10 relaxation of a slab in our DFT code, 5 runs (72 to 216 atoms): 37 to 1,351 s each on 16 vCPUs (AMD EPYC, Intel Xeon).", "r²SCAN+rVV10 single point of a slab in our DFT code, 2 runs (216 atoms): 245 to 455 s each on 60 vCPUs (Intel Xeon).", "r²SCAN+rVV10 single point of a slab in our DFT code, 3 runs (72 to 144 atoms): 37 to 425 s each on 16 vCPUs (AMD EPYC, Intel Xeon)."]}